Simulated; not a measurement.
{"formula": "K3PO3Se", "space_group": "P2_1/m", "property": "band gap", "method": {"name": "HSE06, without phonons or spin–orbit coupling, but for the values that name the coupling", "program": "dft", "known_error": "In our tests on crystals other than halides to which it gave 4 to 6 eV, HSE06 missed 14 measured band gaps by 0.4 eV on average, nearly always too narrow, and 28 edges of absorption by as much, either way."}, "notes": ["Coordinates of k are in the reciprocal axes of the conventional cell."], "structure": {"cell": {"a": 6.652, "b": 5.785, "c": 8.819, "beta": 103.78}, "sites": [["K", "2e", 0.1737, 0.25, 0.0322], ["K", "2e", 0.274, 0.25, 0.488], ["K", "2e", 0.736, 0.25, 0.2386], ["P", "2e", 0.8204, 0.25, 0.7045], ["O", "2e", 0.7081, 0.25, 0.5315], ["O", "4f", 0.0511, 0.5308, 0.2478], ["Se", "2e", 0.5747, 0.25, 0.8449]], "relaxed_in": "r²SCAN", "starting_structure": "a guess, made by putting other elements into another crystal's structure, and relaxing or resizing it with learned potentials"}, "values": {"band_gap_eV": 4.49, "gap_type": "indirect", "valence_top_at": "zone-boundary point k = (0, 0, 0.5)", "conduction_bottom_at": "Γ", "least_direct_gap_eV": 4.52, "least_direct_gap_at": "Γ", "band_gap_with_spin_orbit_eV": 4.47}, "ground_state": {"method": "r²SCAN", "program": "dft", "energy_above_hull_meV_per_atom": 0, "band_gap_eV": 3.91, "magnetic_order": "none"}, "notes_on_the_results": {"notes": ["The gap with spin–orbit coupling is HSE06's, less the 0.02 eV that the coupling takes from the gap in r²SCAN on this structure."]}, "run_times": {"this_property": ["HSE06 single point with band energies (16 atoms, 18 k-points, bands at 6 k-points): 8 s on 16 vCPUs (AMD EPYC).", "r²SCAN+SOC single point with band energies (16 atoms, 36 k-points, with a search for the band edges over many further k-points): 7 s on 16 vCPUs (AMD EPYC).", "Together these used 4.0 vCPU-minutes.", "Of these, the runs added for a study of the band edges with spin–orbit coupling (methods run: r²SCAN+SOC) used 1.9 vCPU-minutes.", "A calculation may also rest on runs that weren't added for it."]}}